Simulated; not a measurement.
{"step": "HCO* → CO* + H*", "face": "CoAl(110)", "method": "r²SCAN+rVV10 single points in two plane-wave PAW programs, our DFT code and VASP 6.6.1 (at 600 eV, mostly on its GW or hard potentials, with real-space projectors and from a rough start in RPBE), on a saddle and the minima on its two sides, as rev-vdW-DF2 made them from a learned potential's path. They share the slab of 64 atoms, the k-mesh and the smearing. Both values are without spin, so that they can be compared. rev-vdW-DF2 found no moment at the saddle, though r²SCAN may have a lower, magnetic state. The minima needn't be the lowest states of the reactants and products, and a star marks what is adsorbed. This tests the programs, and says nothing of the functional's own error.", "bonded": {"before": "C to 2 Al and 2 Co; O to 1 Al and 1 Co", "top": "C to 1 Al and 2 Co; O to 1 Al", "after": "C to 2 Al and 2 Co; H to 2 Co"}, "top_above_the_minimum_before_it_eV": {"our DFT code": 0.781, "VASP": 0.78, "difference": "0.001 eV, 0.1% of their mean size"}, "top_above_the_minimum_after_it_eV": {"our DFT code": 1.647, "VASP": 1.631, "difference": "0.016 eV, 1.0% of their mean size"}, "run_times": ["r²SCAN+rVV10 single point on a slab in our DFT code, with a search for lower electronic states, 3 runs (67 atoms): 95 to 121 s each on 16 vCPUs (AMD EPYC)."]}